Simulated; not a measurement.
{"property": "local vibrational modes of a defect", "host": "4H-SiC", "formula": "SiC", "defect": "an interstitial O", "symbol": "O_i", "charge": "0", "space_group_of_the_host": "P6_3mc", "series": ["Local modes of an interstitial atom in 4H-SiC", "Local modes of O_i in 4H-SiC, by charge", "Local modes of O_i(0) across hosts"], "method": "Every value is calculated by DFT, and not measured, in the plane-wave PAW program VASP 6.6.1, and is in the meta-GGA r²SCAN unless it's under another method's name. The cell has 96 sites, on the lattice of r²SCAN in our DFT code, with one mean-value k-point, a cutoff of 500 eV and the PAW files C_GW_new, O_GW_new and Si. Each run began with a rough one in PBEsol. The form and spin that it starts from were the lowest at this charge in HSE06, in a search of many sites, shapes and spins in our DFT code, on an earlier build, in which this charge is stable for some Fermi levels. That leaves out states whose carrier spreads into the host's bands. Such a search misses a lower form in about 4% of cases. r²SCAN relaxed that start, and moved the light atom (O#1) by ±0.02 Å along three axes. The other force constants began as the perfect supercell's in r²SCAN, with guessed springs for new bonds. Those that a local mode needs were then calculated, by further moves along it, until at least 95% of it lay along calculated moves. That analysis is by our own code. To compare methods, the screened hybrid HSE06 and the GGAs PBEsol and RPBE were each set to relax the defect in that cell, and to move it there along the highest of those modes, up to three (only the highest of a degenerate set), allowing for a small change in their shape. As a check, r²SCAN did the same in a larger cell, of 160 sites. All keep that one lattice. Each method's own would change its values. There is no dispersion term, spin–orbit coupling, temperature or zero-point expansion of the lattice.", "lab_check": "For modes of heavier atoms, r²SCAN passed a check against 45 measured lines in semiconductors, with none in an oxide. It found no mode for one. Its harmonic values of the rest were 2.0% off on average and 9% at worst, and its changes between defects in one host were 8% off, with the right sign in 269 of the 270 that were over 3%. HSE06 was about 2% off, and PBEsol and RPBE 3 to 4% too low. Over both H and heavier atoms, 45 isotope shifts were 4.6% off. Most of the measured lines were read in abstracts, reviews and tables, and no mode in a gap of the host's bands was among them.", "known_error": "In 95 defects in oxides, nitrides and other crystals with wide gaps, a cell of about twice this size changed local modes by 0.5% on average and 2.6% at most, but for one that relaxed otherwise. A 2×2×2 k-mesh changed those of about 120 defects by 0.2% on average and 3% at most. Harder PAW files at 950 eV changed 115 defects' modes by 0.5% on average and 7% at most. Moving every atom changed three defects' by at most 0.2%. A mode near a band's edge can count as local in one cell and not in another, and one can be missed if it's weakly localised, above all in a gap, or if it lies mostly on a displaced neighbour. Under 1,000 cm⁻¹ HSE06's values, which come from its forces, are now and then rough. ", "definitions": "A local mode here lies outside the perfect crystal's phonon bands (over 1% above their top, or in a gap and 2.5% clear of them), and has at least 30% of its kinetic energy on the light atoms and their neighbours. The defect's other atoms may have modes of their own, which are given apart, and only where they were calculated and lie over 2% above the bands. The point group is that of the atoms within about 3 Å of the defect, to 0.05 Å. Modes that it makes degenerate are given as one, at their mean, since the cell's shape and its k-points can split them, and can lower the point group too. Wavenumbers are harmonic unless they're called anharmonic, and are for each element's commonest isotope. Whether a mode shows in infrared absorption or Raman scattering isn't calculated. A light atom's force constants and own wavenumbers are with every other atom held, along its three principal axes, and aren't lines of a spectrum. Its quartiles are those of the wavenumbers among which its kinetic energy along that axis is shared once all atoms move. Inside the host's bands these are rough, since they rest mostly on the perfect crystal's force constants, and are no sharp lines. A small v is a vacancy.", "structure_in_r²SCAN": {"shape": "One O lies 0.97 Å from a 4-fold site of C, with 1 C at 1.41 Å and 2 Si at 1.59 to 1.97 Å. Of the host's other atoms, these have drawn apart: Si–C from 1.90 to 2.79 Å.", "point_group": "Cs", "atoms_Å": {"O#1": "0.000 0.000 0.000", "C#2": "-0.011 -0.619 1.270", "Si#3": "-0.009 -0.502 -1.514", "Si#4": "-0.010 1.236 1.536"}, "largest_force_left_eV/Å": 0.008}, "electrons_in_r²SCAN": {"net_spin_μB": 0, "least_gap_within_one_spin_at_the_k_point_eV": 2.97, "energies_of_other_net_spins_above_it_unrelaxed_eV": {"2 μB": 2.93}}, "top_of_the_host's_phonon_bands_in_r²SCAN": "956 cm⁻¹, from the force constants of a perfect cell of 160 sites. Those lack the long-range field of the longest longitudinal optical waves, which may lie higher, or in a gap. Without that field a gap among the optical bands can also close, and a mode in it then isn't listed.", "local_modes": [{"r²SCAN_wavenumber_cm⁻¹": 1264, "degeneracy": 1, "lies": "32% above the host's phonon bands", "motion": "O#1 moves to and fro between C#2 and Si#3, lengthening one distance as it shortens the other: an asymmetric stretch.", "shares_of_its_kinetic_energy": {"O#1": 0.61, "C#2": 0.31, "Si#3": 0.05}, "moves_for_a_longest_of_1": {"O#1": "0.00 0.12 -0.99", "C#2": "-0.01 -0.47 0.67", "Si#3": "0.00 0.10 0.20"}, "changes_of_bonds_with_those_moves": {"O#1–C#2": 1.76, "O#1–Si#3": -1.12, "O#1–Si#4": 0.74}, "direction_of_O#1's_move": "7° from the c axis", "isotopes_in_r²SCAN": [{"change": "¹⁸O in place of ¹⁶O at O#1", "wavenumber_cm⁻¹": 1220, "shift_cm⁻¹": -43.3}, {"change": "¹³C in place of ¹²C at C#2", "wavenumber_cm⁻¹": 1249, "shift_cm⁻¹": -14.7}], "by_method_cm⁻¹": {"r²SCAN": 1264, "HSE06": 1309, "PBEsol": 1244, "RPBE": 1233, "r²SCAN in the larger cell": 1273}, "methods'_range_as_%_of_their_mean": 6.0}], "light_atoms_in_r²SCAN": [{"atom": "O#1", "neighbours_Å": {"C#2": 1.413, "Si#3": 1.595, "Si#4": 1.972}, "principal_axes": [{"axis": "0.00 -0.08 1.00", "force_constant_eV/Å²": 64.8, "own_wavenumber_cm⁻¹": 1050, "quartiles_cm⁻¹": [550, 1260, 1260]}, {"axis": "0.02 1.00 0.08", "force_constant_eV/Å²": 14.6, "own_wavenumber_cm⁻¹": 498, "quartiles_cm⁻¹": [320, 440, 530]}, {"axis": "1.00 -0.02 0.00", "force_constant_eV/Å²": 3.34, "own_wavenumber_cm⁻¹": 238, "quartiles_cm⁻¹": [150, 150, 240]}]}], "bonds_by_method_Å": {"O#1–C#2": {"r²SCAN": 1.413, "HSE06": 1.401, "PBEsol": 1.409, "RPBE": 1.419, "r²SCAN in the larger cell": 1.411}}, "host_crystal": {"primitive_cell_Å": ["3.0779 0.0000 0.0000", "-1.5390 2.6655 0.0000", "0.0000 0.0000 10.0772"], "supercell_matrices": {"96 sites": [[4, 2, 0], [-2, 2, 0], [1, 2, 1]]}}, "run_times": ["r²SCAN relaxation, force constants and local modes, in VASP, in the small cell (97 atoms): 2,297 s on 16 vCPUs (Intel Xeon).", "HSE06 relaxation and displacements, in VASP, in the small cell (97 atoms): 1,074 s on 32 vCPUs (AMD EPYC).", "PBEsol relaxation and displacements, in VASP, in the small cell (97 atoms): 348 s on 16 vCPUs (AMD EPYC).", "RPBE relaxation and displacements, in VASP, in the small cell (97 atoms): 183 s on 16 vCPUs (Intel Xeon).", "r²SCAN relaxation and displacements, in VASP, in the main cell (161 atoms): 1,699 s on 16 vCPUs (AMD EPYC).", "r²SCAN single point at another spin, in VASP, in the small cell (97 atoms): 114 s on 16 vCPUs (AMD EPYC)."]}